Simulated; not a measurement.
{"film": "amorphous In–Ga–Zn oxide (In:Ga:Zn = 1:2:1)", "defect": "one Cl in place of an O", "series": "Cl atoms in place of O in amorphous In–Ga–Zn oxide (In:Ga:Zn = 1:2:1), from site to site", "method": "Plane-wave PAW DFT in our DFT code, at the one k-point (¼, ¼, ¼) and at the film's own fixed lattice. r²SCAN found the structures, with the middle of a smooth cutoff at 330 eV in the searches and then at 540 eV. HSE06, DD-PBE0 and HISS are single points at those structures, at 510 eV. DD-PBE0 has 1/ε∞ = 0.287 of exact exchange, by the film's calculated ε∞, and HISS is a double range-separated hybrid. An even number of electrons was relaxed without spin, and then tested for a lower magnetic state in r²SCAN, but not in the hybrids. \"HSE06, relaxed\" is no single point, but has each structure converged again in HSE06. At each charge DFT relaxed starting structures about the site. Where a first round of those gave a form of the wanted sort, with an even number of electrons, a learned potential proposed more. The lowest form of that sort was taken, which needn't be the lowest in the cell. Where hops were searched, it then settled, step by step, into any lower minimum that it reaches with its charge kept, either over less than 0.2 eV or, if that minimum is no hop away, by a way no higher than its lowest hop. The film wasn't annealed about it. At +1 it's the ion Cl⁻ at the chosen O's site, or within 2.5 Å of it. At −1, r²SCAN searched for a form that traps two further electrons on metals, of which one lies within 4.2 Å of that site or of the ion. Where there is none, or the level (+1/−1) lies over the conduction edge, it's a shallow donor as far as this search shows, and any such trap is at most metastable. Its starts had the ion at or beside its site, so that form and level are for an ion that has had no time to diffuse away. Parting into a neutral vacancy and a distant ion is often lower, and is estimated apart, where both were calculated. That adds the vacancy's formation energy to that of the added ion that is its cell's lowest in r²SCAN, with no interaction or barrier. Charge 0 wasn't searched, since all three traps of one electron that we tested gave it to the band in a larger cell. A hop moves the defect by over 1.5 Å, or changes which anions are bonded to each other. It keeps its charge all the way, and in r²SCAN has a barrier back of at least 0.15 eV. Ways on which the charge leaves for a band weren't aimed at, and don't count. A move of under 2.5 Å counts only if the ion both loses a metal and gains one. Changing places with an O was hardly searched. A hop may only cross the void that it's in, and leaving that can take several times as much, so the lowest doesn't show how mobile it is. Its hops were aimed at places between the film's atoms. Most leave its own site vacant, though an O may move in. Those by way of a second vacancy, which may be far lower, weren't searched. A hop's barrier is r²SCAN's highest saddle over the start, with no zero-point energy or correction for images. Where it has several, those within 0.1 eV of that one were tested too, and some lower ones, as where its prefactor is large. Its rate adds the waiting time over any of them that lengthens the wait by a quarter or more in some method. An untested one may still be the slowest. A rate is along that one way, and counts no time in any minimum but the start. A hop's end may fall further. A single hop may be undone, so these aren't the activation energies of diffusion. Climbing-image nudged elastic bands (NEBs) ran towards the likeliest neighbouring minima. A saddle was sought at each hump, and any that converged was relaxed down both sides, until saddles, or NEBs with no hump, joined the two ends, or a few rounds had run. The lowest hops found are given, with each sort of end in turn. Rates are from harmonic transition-state theory with quantum modes and no thermal expansion, times Skodje and Truhlar's tunnelling factor for a parabolic barrier. A prefactor is one saddle's rate divided by exp(−barrier/kT), so it includes the zero-point energy, which the barrier leaves out. Every method's rate has r²SCAN's prefactor, in which any other mode within 15 cm⁻¹ of zero counts as 15. The modes are the whole cell's, at the lower cutoff. Structures and charges are r²SCAN's. A way that was still unjoined after a few rounds of NEBs was dropped, unless those put it under every joined hop, in which case more were run. In, Ga and Zn count as bonded to O, F or N within 2.65, 2.35 and 2.5 Å, and to Cl within 0.35 more. Two anions are bonded within 2.1 Å, or 2.3 with Cl. A metal's count of O leaves out an added O₂. Its bond to O is broken or made if it passes that length by 0.15 Å on both sides.", "film's_making": "The film is modelled by 8 cubic, periodic and stoichiometric cells of 171 atoms, with no surface and no hydrogen of their own. A learned potential cooled each from a melt, at 10 K/ps from 1,900 to 700 K, at no pressure. r²SCAN relaxed the cells to zero pressure, though a cube keeps a shear stress of about 1 GPa, and aged them: it put a vacancy (neutral, and +2) or a proton at each O, or a hydride beside each metal atom, relaxed, undid that and relaxed again, and kept any form that was over 0.04 eV lower with no O–O or metal–metal bond. A wider search can still find lower ones. A sputtered or ALD film isn't made so, and its structure may differ.", "known_errors": "At 14 sites of seven such defects in two compositions, r²SCAN's search was repeated with about twice the starts and paths. Two, of F and Cl in an O's place, found lower starts and hadn't ended. Of the others' 14 lowest barriers, eight stayed within 0.05 eV, and six fell, by 3 to 23%, so a lower hop is often missed. Converged again in cells four times as large, in r²SCAN at the lower cutoff, 13 barriers moved by 0.06 eV (root mean square; 4% of their mean), and one of them by about 20%. Another, which moves 26 atoms, didn't converge there. At the same structures, 94 r²SCAN barriers, none of them O₂'s, differed in VASP by 0.05 eV (root mean square; 4% of their mean), and the oxide ion's by 9%. Against the RPA at the same structures, 131 barriers of F, Cl, N₂ and the oxide ion differed by 8% in r²SCAN, 4% in HSE06, 5% in DD-PBE0 and 14% in HISS (root mean squares, over their mean of 1.3 eV). These defects' prefactors weren't tested, and nor was the harmonic approximation.", "lab_check": "We know of no measured barrier or rate that is surely this defect's, so these values are unchecked.", "cell": {"atoms": "In18 Ga36 Zn18 O99", "side_Å": 12.81, "film's_density_g/cm³": 5.66}, "site": "cell 7, site 159 (Ga2Zn), an O that was chosen at random, apart from its cell's others", "charges": [{"charge": "+1", "start": {"it_is": "a chloride ion", "its_anions": [{"atom": "Cl", "its_metals_(and_how_many_O_each_has)": "Ga at 2.38 Å (5 O), Zn at 2.44 Å (5 O)", "Bader_charge_e": -0.65}]}, "search": "18 relaxations at neighbouring places, 11 NEBs and 2 saddles, some of which may be the same", "hops": [{"hop": "Cl moves to another place", "its_move_Å": 2.68, "its_metals": {"kept": "GaZn", "lost": "none", "gained": "none"}, "from_its_site_at_the_start_and_the_end_Å": [0.3, 2.6], "an_O_ends_within_1_Å_of_where_it_was": false, "saddles_on_the_way": 2, "film's_change": {"furthest_move": "Cl by 2.68 Å", "move_over_0.5_Å": "1 Cl, 4 O and 3 Ga", "bonds_broken": "2 Ga–O and 2 Zn–O", "bonds_made": "1 In–O, 1 Ga–O and 1 Zn–O"}, "saddle": {"its_unstable_mode_moves_most": "Cl", "its_anions": [{"atom": "Cl", "its_metals_(and_how_many_O_each_has)": "Zn at 2.16 Å (3 O), Ga at 2.27 Å (4 O)", "Bader_charge_e": -0.63}], "atoms_within_3.5_Å_of_the_moving_Cl_xyz": "Cl 0.00 0.00 0.00; Zn 1.00 0.08 1.92; Ga -1.84 0.68 -1.14; O -0.95 -0.45 -2.35; O 2.31 0.27 -1.70; O -0.25 1.43 2.58; O 2.41 -1.64 0.65; Ga 2.32 -1.53 -1.23; O -2.58 1.72 0.29; Ga -0.76 -2.22 -2.08; O 0.28 -1.61 2.78; Ga -1.81 2.11 1.90; O 1.03 -2.59 -1.99", "imaginary_wavenumber_cm⁻¹": 83}, "end": {"it_is": "a chloride ion", "its_anions": [{"atom": "Cl", "its_metals_(and_how_many_O_each_has)": "Zn at 2.29 Å (4 O), Ga at 2.34 Å (4 O)", "Bader_charge_e": -0.65}]}, "end_over_the_start_eV": {"r²SCAN": 1.86, "HSE06": 1.75, "DD-PBE0": 1.7, "HISS": 1.55, "HSE06, relaxed": 1.75}, "barrier_eV": {"r²SCAN": 2.14, "HSE06": 2.0, "DD-PBE0": 1.93, "HISS": 1.67, "HSE06, relaxed": 2.0}, "barrier's_range_across_methods": {"eV": 0.47, "percent_of_their_mean": 24}, "zero-point_change_eV": 0.14, "rates": {"100 °C": {"prefactor_THz": 0.042, "log10_of_the_rate_per_second": {"r²SCAN": -18.3, "HSE06": -16.4, "DD-PBE0": -15.4, "HISS": -12.0, "HSE06, relaxed": -16.4}, "range_in_decades": 6.3}, "250 °C": {"prefactor_THz": 0.089, "log10_of_the_rate_per_second": {"r²SCAN": -9.7, "HSE06": -8.3, "DD-PBE0": -7.6, "HISS": -5.2, "HSE06, relaxed": -8.3}, "range_in_decades": 4.5}, "400 °C": {"prefactor_THz": 0.12, "log10_of_the_rate_per_second": {"r²SCAN": -4.9, "HSE06": -3.9, "DD-PBE0": -3.3, "HISS": -1.4, "HSE06, relaxed": -3.9}, "range_in_decades": 3.5}}}]}], "note_on_the_runs": "A run of rough relaxations has up to four, with the time of all and the steps of the longest.", "run_times": ["rough r²SCAN relaxations of a search, in our DFT code, 5 runs (171 atoms): 495 to 1,014 s each on 4 vCPUs (AMD EPYC, AMD EPYC 9755, Intel Xeon).", "rough r²SCAN bands, with their saddles and descents, in our DFT code, 11 runs (171 atoms): 215 to 1,963 s each on 4 vCPUs (AMD EPYC, AMD EPYC 9755, Intel Xeon).", "r²SCAN saddle search and single point, in our DFT code (171 atoms): 177 s on 8 vCPUs (AMD EPYC).", "single points in HSE06, DD-PBE0, HISS, with the search for lower states, in our DFT code, 2 runs (171 atoms): 1,075 to 1,110 s each on 16 vCPUs (AMD EPYC 9755).", "HSE06 saddle search and single point, in our DFT code (171 atoms): 2,041 s on 16 vCPUs (Intel Xeon Platinum 8488C).", "r²SCAN relaxation and single point, in our DFT code (171 atoms): 433 s on 8 vCPUs (Intel Xeon).", "HSE06 relaxation and single point, in our DFT code (171 atoms): 653 s on 16 vCPUs (Intel Xeon 6975P-C).", "the whole cell's rough r²SCAN force constants, by finite differences, in our DFT code, 2 runs (171 atoms): 24,867 to 25,959 s each on 4 vCPUs (Intel Xeon)."]}